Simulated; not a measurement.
{"property": "binding of a point defect to a dislocation", "host": "Ru", "host_structure": "hcp", "dislocation": "prismatic ⟨a⟩ edge dislocation", "burgers_vector": "1/3⟨11-20⟩, 2.69 Å long", "line": "[0001]", "glide_plane": "{1-100}", "defect": "interstitial O", "series": ["Interstitials at the prismatic ⟨a⟩ edge dislocation in Ru, by defect", "Interstitial O at the dislocations of Ru, by dislocation", "Interstitial O at the prismatic ⟨a⟩ edge dislocation in hcp elements, by host"], "definition": "The defect's energy in the perfect crystal less that at its best place found at the core, each over the same cell without it, so that a positive value means attraction. The defect is defined by the atoms added and removed, and may take any shape.", "cell": "A periodic cell of 648 atoms, 8.5 Å long along the line, has two straight dislocations of opposite sign. Each lies 21 Å from the nearest other, and the cell was strained to cancel its mean normal stresses across the line, which leaves shear stresses of up to 0.3 GPa. Like dislocations repeat every 37 Å on a glide plane, which makes a split or spread core narrower than a lone one. One dislocation takes the defect.", "method": "Plane-wave PAW DFT in our DFT code, at 0 K, with no vibrations or spin–orbit coupling. Every run has a cutoff of 330 eV (the middle of its fade, and below the program's default for many elements), with our DFT code's larger frozen core for Ru, and Gaussian smearing of 0.25 eV. PBEsol relaxed the structures, at its own lattice. The values in r²SCAN and RPBE are single points on those, scaled to each one's own volume. Each supercell's energy follows our DFT code's search for lower electronic states, magnetic ones included. The reference is a perfect supercell of 256 atoms with the same length along the line. Forces are under 0.02 eV/Å, with the atoms over 11 Å across the line from the defect held, on a 1×1×2 k-mesh that is shifted by a quarter step. Half-shifted meshes of 2×2×7 and 3×3×7 in the two cells, run from the same moments with no new search, change PBEsol's binding by +0.04 eV, which is added to each method's value. They also decide between places within 0.08 eV.", "search": "At the core the learned potential PET-MAD made 72 relaxations, from unlike hollows and other places and from random leaps. DFT relaxed 4 structures: the lowest of those. The perfect crystal was searched likewise, with 2 in DFT.", "known_errors": "This kind of calculation narrowly missed its check against measurements. r²SCAN gave 9 of 13 bindings within a factor of 1.5 (median error 18%), while H in Al, N in Fe, O in Ta and Ag in Al were 36 to 70% too weak. Differences between like cases had 13 of 16 signs right, but a median error of 53%, where 50% was allowed. That covers only the hosts Al, Fe, Ni, Cu, Ag, Ta and W. In a test with embedded-atom potentials, this cell bound a vacancy 27% more strongly in Mg and 57% more strongly in Zr than a cell over twice as wide. In 5 DFT repeats, a line at least half as long again changed the binding by 0.015 eV (3%) on average. In 11 random cases, a search twice as wide and from another seed changed none by over 0.03 eV (3%). On nine bindings in Al, Cu, Mo and W, eight of them in smaller cells, r²SCAN in VASP differed by 0.012 eV (2%) on average, and by at most 0.035 eV (9%). On 27 in Al, Nb and Ta it differed by 0.029 eV (4%) on average, and most for Fe, whose moments differed too: by 0.12 eV (14%) in Ta, and by 0.23 eV in Nb, where our DFT code found no binding. In 58 tests of r²SCAN, PBEsol and RPBE on small cells, these settings gave forces within 0.5% of those at 600 eV with the default cores.", "binding_energy_eV": {"PBEsol": 2.49, "r²SCAN": 2.45, "RPBE": 2.26}, "agreement": "All find attraction. They span 0.23 eV, or 10% of their mean size.", "by_place": {"about": "PBEsol's binding at each unlike place that it relaxed, on the relaxations' mesh, plus the finer meshes' change of the best place's binding. So the other rows can be 0.1 eV off.", "columns": ["x from the core's middle (Å)", "y", "the clean site's volume (% over the crystal's)", "nearest atoms", "binding (eV)"], "rows": [[-1.0, 1.2, 10.6, "5 Ru at 1.98–2.33 Å", 2.49], [-0.4, 2.4, 10.7, "4 Ru at 1.99–2.08 Å", 2.41], [-0.9, 2.2, 10.7, "4 Ru at 2.02–2.04 Å", 2.27], [0.4, 0.9, 9.2, "4 Ru at 1.94–2.11 Å", 2.27]]}, "structures_in_PBEsol": {"about": "Of the main states. Atoms are given in Å from the guest, with z along the line, and at the core y normal to {1-100}. The crystal's nearest neighbours are 2.66 Å apart. An interstitial's clean site is the six nearest atoms of the clean cell. A Löwdin charge depends on its basis, and suits only a comparison of the two places.", "clean_core": {"atoms_unlike_the_crystal's_by_common_neighbour_analysis_in_4.25_ang_of_line": {"bcc": 1, "other": 9}}, "at_the_core": {"ang_from_the_core's_middle": 1.6, "side": "away from the extra half-plane (stretched)", "clean_site's_Voronoi_volume_percent_over_the_crystal's": 10.6, "nearest_atoms": "5 Ru at 1.98–2.33 Å", "host_atoms_that_moved_over_0.3_bonds": 0, "Lowdin_charge_e": -0.6, "moment_added_to_the_cell_muB": 0.0, "atoms": ["O 0.00 0.00 0.00", "Ru 0.06 0.08 -1.98", "Ru -1.69 0.80 0.78", "Ru 1.80 0.74 0.74", "Ru -1.08 -1.66 0.77", "Ru 1.39 -1.69 0.79", "Ru 0.13 -2.53 -1.42", "Ru 0.09 2.87 0.75", "Ru -0.09 0.01 3.05", "Ru -1.58 2.24 -1.41", "Ru 1.73 2.19 -1.42", "Ru -3.23 0.00 -1.40", "Ru 3.42 -0.04 -1.40", "Ru -2.38 -2.47 -1.39", "Ru 0.14 -2.57 2.85", "Ru 2.64 -2.51 -1.40", "Ru 1.70 2.18 2.84", "Ru -1.58 2.26 2.85", "Ru -3.59 -1.58 0.72"]}, "in_the_perfect_crystal": {"nearest_atoms": "4 Ru at 1.86–1.90 Å", "host_atoms_that_moved_over_0.3_bonds": 0, "Lowdin_charge_e": -0.47, "moment_added_to_the_cell_muB": 0.0, "atoms": ["O 0.00 0.00 0.00", "Ru 0.00 0.00 -1.86", "Ru -1.51 -0.87 0.75", "Ru 0.01 1.74 0.75", "Ru 1.51 -0.87 0.75", "Ru 0.00 0.00 2.77", "Ru -1.36 -2.33 -1.51", "Ru -2.70 -0.01 -1.51", "Ru 1.36 -2.33 -1.51", "Ru -1.34 2.35 -1.51", "Ru 2.71 -0.01 -1.51", "Ru 1.35 2.35 -1.51", "Ru 0.01 -3.11 0.63", "Ru -2.69 1.56 0.62", "Ru 2.71 1.56 0.63", "Ru -1.38 2.37 2.77", "Ru -1.35 -2.38 2.77", "Ru 1.36 -2.38 2.77", "Ru -2.74 0.02 2.77", "Ru 1.39 2.37 2.77", "Ru 2.75 0.02 2.77"]}}, "run_times": ["PBEsol relaxation of the host alone in the dipole's cell, with a search for lower electronic states, in our DFT code (648 atoms): 195 s on one H200.", "a search of a defect's sites and shapes, with the learned potential PET-MAD, 2 runs (256 to 648 atoms): 351 to 516 s each on 16 vCPUs (AMD EPYC).", "PBEsol relaxation of the defect in the dipole's cell, with a search for lower electronic states, in our DFT code, 3 runs (649 atoms): 156 to 173 s each on one H200.", "PBEsol relaxation of the defect in the dipole's cell, with a search for lower electronic states, in our DFT code (649 atoms): 161 s on one H100.", "PBEsol single point of the host alone in the dipole's cell, on a finer mesh, in our DFT code (648 atoms): 81 s on one H200.", "PBEsol single point of the defect in the dipole's cell, on a finer mesh, in our DFT code (649 atoms): 78 s on one H200.", "r²SCAN single point of the defect in the dipole's cell, with a search for lower electronic states, in our DFT code (649 atoms): 313 s on one H100.", "r²SCAN single point of the host alone in the dipole's cell, with a search for lower electronic states, in our DFT code (648 atoms): 259 s on one H200.", "RPBE single point of the defect in the dipole's cell, with a search for lower electronic states, in our DFT code (649 atoms): 154 s on one H200.", "RPBE single point of the host alone in the dipole's cell, with a search for lower electronic states, in our DFT code (648 atoms): 136 s on one H200.", "PBEsol relaxation of the host alone in the perfect supercell, with a search for lower electronic states, in our DFT code (256 atoms): 602 s on 16 vCPUs (AMD EPYC).", "PBEsol relaxation of the defect in the perfect supercell, with a search for lower electronic states, in our DFT code, 2 runs (257 atoms): 617 to 747 s each on 16 vCPUs (AMD EPYC).", "PBEsol single point of the host alone in the perfect supercell, on a finer mesh, in our DFT code (256 atoms): 25 s on one H200.", "PBEsol single point of the defect in the perfect supercell, on a finer mesh, in our DFT code (257 atoms): 28 s on one H200.", "r²SCAN single point of the defect in the perfect supercell, with a search for lower electronic states, in our DFT code (257 atoms): 908 s on 16 vCPUs (AMD EPYC).", "r²SCAN single point of the host alone in the perfect supercell, with a search for lower electronic states, in our DFT code (256 atoms): 907 s on 16 vCPUs (AMD EPYC).", "RPBE single point of the defect in the perfect supercell, with a search for lower electronic states, in our DFT code (257 atoms): 587 s on 16 vCPUs (AMD EPYC).", "RPBE single point of the host alone in the perfect supercell, with a search for lower electronic states, in our DFT code (256 atoms): 582 s on 16 vCPUs (AMD EPYC)."]}